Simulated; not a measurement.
{"material": "Pm-3m BaSnO₃(100) on Cmce LaOS(201)", "family": "junctions of semiconductors and insulators", "design": {"substrate": "LaOS", "film": "BaSnO3", "fit": 1}, "method": "One abrupt interface between two stoichiometric slabs in vacuum, at 0 K, with the film strained to the substrate. Indices are on the axes of each space group's standard setting. Each crystal was relaxed beforehand in r²SCAN+rVV10 in VASP. The learned potential PET-MAD ranked its faces and endings, and with D3 chose the arrangement, and but for magnetic metals and some other magnets set the film's thinning and inner displacements and each slab's far face, which DFT holds as they are. r²SCAN+rVV10 in our DFT code (PAW, 480 eV, dipole correction) relaxed up to 6 Å on each side of the interface, and the same atoms of each slab alone, for up to three pairs of endings. The values are those of the pair with the highest work of separation less the cost of its two cuts, which is the potential's less what the bare slabs gain in DFT. Band edges are those of the unstrained bulk crystals in HSE06, plus any spin–orbit shift from r²SCAN in VASP, lined up by the atoms' potentials in each slab's middle, and followed to the interface along any field there.", "check_against_measurements": {"summary": "The valence offsets were compared with published measurements on 103 pairs, whatever face was measured, and the conduction offsets on 40, many of them derived from measured gaps. They were 0.91 and 0.93 eV off (root mean square). Half of the valence offsets were within 0.38 eV, but 19 missed by over 1 eV, and the worst by 3.9 eV. Sorted afterwards, those with a face that is said to be made neutral by a partly filled plane, or with a warning of a field, did no better than predicting no change, and those with a gap of over 6 eV were about 1.2 eV off. The work and the dipole are unchecked. About a fifth of the library was added after this comparison: most of its magnets, ordered alloys and semimetals, every crystal of over 24 atoms, and those with Pr, Nd or a noble gas.", "properties": {"valence offset": {"bar": "missed, with a mean error in a change of 0.92 eV, against a bar of 0.35 and 1.76 for predicting no change", "least_change_taken_as_resolved": "0.95 eV"}, "conduction offset": {"bar": "missed, with a mean error in a change of 0.70 eV, against a bar of 0.35 and 1.42 for predicting no change", "least_change_taken_as_resolved": "0.95 eV"}}}, "known_limit": "Our DFT code often warns that a k-mesh, which is shifted off Γ, lacks the crystal's symmetry. For 107 bulk crystals with that warning, the HSE06 gaps were within 0.1 eV of VASP's. Its effect on the slabs is untested.", "warnings": ["Nothing tests how far the two crystals would react in time, or whether this interface could be grown. Other faces, endings or oxygen contents can give very different values."], "caution": "Some of these results are doubtful; see the notes after them.", "substrate": {"formula": "LaOS", "space_group": "Cmce", "lattice_lengths_A": [13.189, 5.927, 5.923], "face": "(201)", "cells_in_the_ending": 1, "outer_planes_before_relaxing": "O, LaS at 0.4 Å, LaS at 1.8 Å, O₂ at 2.2 Å (the cut goes through a plane of O₂, and leaves it partly filled, with O)", "on_the_relaxed_bare_face": "each element's outermost atom lies at a depth of 0.0 Å for S, 0.1 Å for O and 0.4 Å for La", "hse06_gap_eV": 2.51, "r2scan_rvv10_gap_without_spin_orbit_coupling_eV": 1.82, "spin_orbit_coupling_included": true, "bare_ionisation_energy_eV": 4.65, "bare_electron_affinity_eV": 2.14}, "film": {"formula": "BaSnO3", "space_group": "Pm-3m", "lattice_lengths_A": [4.123, 4.123, 4.123], "face": "(100)", "cells_in_the_ending": 1, "outer_planes_before_relaxing": "SnO₂, BaO at 2.1 Å", "on_the_relaxed_bare_face": "each element's outermost atom lies at a depth of 0.0 Å for Sn, 0.0 Å for O and 2.0 Å for Ba", "note": "The lattice lengths are the unstrained crystal's, and the bare levels the strained film's.", "hse06_gap_eV": 2.58, "r2scan_rvv10_gap_without_spin_orbit_coupling_eV": 1.63, "spin_orbit_coupling_included": true, "bare_ionisation_energy_eV": 6.98, "bare_electron_affinity_eV": 4.4}, "fit": "3 cells of BaSnO₃(100) on 1 of LaOS(201), with [011] along [010], in 52.5 Å² and 129 atoms; the film is strained by +1.7% and +1.3% in the plane and −0.6% along its normal", "values": {"valence_offset_eV": -2.64, "conduction_offset_eV": -2.57, "work_of_separation_J_per_m2": 1.64, "shortest_distance_across_A": 1.94, "interface_dipole_eV": -0.3, "alignment": "a broken gap (type III), with the lower conduction edge in BaSnO₃ and the higher valence edge in LaOS"}, "standard_errors": {"valence_offset_eV": 0.2, "conduction_offset_eV": 0.2, "interface_dipole_eV": 0.2}, "definitions": {"valence_offset_eV": "The film's valence edge less the substrate's.", "conduction_offset_eV": "The film's conduction edge less the substrate's.", "work_of_separation_J_per_m2": "The energy to part the interface into two relaxed slabs, with the film still strained.", "shortest_distance_across_A": "The shortest distance between an atom of the substrate and one of the film.", "interface_dipole_eV": "How far joining raises the film's levels against the substrate's, from where a common vacuum level puts them.", "standard_errors": "Rough allowances for tied endings, a field in a slab, charge in r²SCAN's bands or a semimetal's gap on the k-mesh. They aren't statistical, and leave out the method's own error."}, "search": ["the learned potential PET-MAD, with D3's dispersion, relaxed 32 placings of 2 pairs of endings, and has a work of separation of 1.78 J/m² for this one", "LaOS ends, before relaxing and in one cell of its face, in O, LaS at 0.4 Å, LaS at 1.8 Å, O₂ at 2.2 Å (the cut goes through a plane of O₂, and leaves it partly filled, with O)", "BaSnO₃ ends, before relaxing and in one cell of its face, in SnO₂, BaO at 2.1 Å"], "other_endings": ["in the same DFT with BaSnO₃ ending in BaO, SnO₂ at 2.1 Å, which ranks 0.84 J/m² behind: valence offset −1.49 eV, conduction offset −1.42 eV, dipole −1.12 eV and work of separation 0.79 J/m², with a bare ionisation energy of 5.02 eV for BaSnO₃ and O–La nearest across (its joined cell's furthest atom, of S, moved 1.13 Å; less sure, for states deep in a bare slab's gap and a rearranged bare slab)"], "bonding": "shortest distance across 1.94 Å (Sn–O, the film's atom first); contacts within 1.17 times their covalent radii and 0.7 Å of both atoms' shortest: Sn–O 1.9 per nm² at 1.94 Å, O–La 9.5 per nm² at 2.37–2.95 Å, Sn–S 1.9 per nm² at 2.48 Å", "structure": {"cell_A": [[5.927, 0.0, 0.0], [-2.964, 8.864, 0.0], [0.0, 0.0, 53.76]], "symbols": "O La S S La O O La S S La O O La S S La O O La S S La O O La S S La O O La S S La O O La S S La O O La S S La O O La S S La O Ba O Sn O O Ba O Sn O O Ba O Sn O O Ba O Sn O O Ba O Sn O O Ba O Sn O O Ba O Sn O O Ba O Sn O O Ba O Sn O O Ba O Sn O O Ba O Sn O O Ba O Sn O O Ba O Sn O O Ba O Sn O O Ba O Sn O O", "substrate_atoms": 54, "positions_from_the_learned_potential_A": [[1.78, 4.88, 7.08], [0.29, 3.35, 7.49], [4.67, 0.84, 6.99], [0.14, 0.54, 8.51], [2.88, 5.38, 8.87], [1.63, 3.46, 9.37], [4.57, 3.62, 9.11], [3.19, 1.59, 9.54], [0.79, 7.49, 9.75], [-0.76, 6.52, 10.82], [0.09, 3.4, 11.15], [1.58, 1.47, 11.38], [4.52, 1.61, 11.47], [2.97, 8.54, 11.74], [2.23, 5.52, 11.95], [3.7, 4.49, 13.06], [2.96, 1.43, 13.3], [-1.51, 8.43, 13.61], [1.45, 8.43, 13.61], [-0.0, 6.57, 13.93], [0.74, 3.5, 14.16], [-0.74, 2.51, 15.26], [2.96, 8.31, 15.5], [-1.45, 6.45, 15.82], [1.51, 6.45, 15.82], [2.96, 4.59, 16.13], [2.22, 1.52, 16.37], [3.7, 0.53, 17.47], [-0.0, 6.34, 17.7], [4.41, 4.47, 18.02], [1.45, 4.47, 18.02], [-0.0, 2.61, 18.33], [-2.22, 8.41, 18.57], [2.22, 7.42, 19.67], [2.96, 4.36, 19.91], [4.48, 2.49, 20.22], [1.51, 2.49, 20.22], [2.96, 0.63, 20.54], [-0.74, 6.43, 20.77], [0.73, 5.43, 21.9], [0.01, 2.39, 22.15], [4.41, 0.5, 22.42], [1.47, 0.55, 22.42], [2.98, 7.47, 22.68], [3.7, 4.49, 22.92], [2.22, 3.53, 24.06], [3.02, 0.36, 24.31], [1.68, 7.35, 24.62], [-1.37, 7.31, 24.34], [-0.03, 5.64, 25.13], [5.01, 2.57, 25.09], [0.74, 1.69, 25.97], [3.2, 7.63, 26.47], [-0.18, 7.73, 26.51], [3.27, 1.84, 46.62], [0.31, 1.83, 46.77], [0.31, 1.84, 44.75], [4.75, 0.36, 44.72], [4.75, 3.31, 44.72], [3.27, 1.84, 42.66], [0.31, 1.84, 42.69], [0.31, 1.84, 40.65], [4.75, 0.36, 40.65], [4.75, 3.32, 40.65], [3.27, 1.84, 38.6], [0.31, 1.84, 38.6], [0.31, 1.84, 36.55], [4.75, 0.36, 36.55], [4.75, 3.32, 36.55], [3.27, 1.84, 34.5], [0.31, 1.84, 34.5], [0.3, 1.84, 32.47], [4.74, 0.34, 32.43], [4.75, 3.33, 32.42], [3.27, 1.84, 30.47], [0.25, 1.77, 30.45], [0.31, 1.86, 28.42], [4.91, 0.28, 28.26], [4.75, 3.26, 28.6], [3.27, 7.75, 46.62], [0.31, 7.74, 46.77], [0.31, 7.74, 44.75], [-1.17, 6.27, 44.72], [1.79, 0.36, 44.72], [3.27, 7.74, 42.66], [0.31, 7.75, 42.69], [0.31, 7.75, 40.65], [-1.18, 6.27, 40.65], [1.79, 0.36, 40.65], [3.27, 7.75, 38.6], [0.31, 7.75, 38.6], [0.31, 7.75, 36.55], [-1.18, 6.27, 36.55], [1.79, 0.36, 36.55], [3.27, 7.75, 34.5], [0.31, 7.75, 34.5], [0.3, 7.73, 32.48], [-1.18, 6.28, 32.47], [1.79, 0.35, 32.43], [3.25, 7.78, 30.51], [0.28, 7.59, 30.35], [0.39, 7.92, 28.36], [-1.79, 5.51, 26.85], [1.68, 0.24, 28.57], [0.31, 4.79, 46.62], [3.27, 4.79, 46.77], [3.27, 4.79, 44.75], [1.79, 3.31, 44.72], [1.79, 6.27, 44.72], [0.3, 4.79, 42.66], [3.27, 4.79, 42.69], [3.27, 4.79, 40.65], [1.79, 3.32, 40.65], [1.79, 6.27, 40.65], [0.31, 4.79, 38.6], [3.27, 4.79, 38.6], [3.27, 4.79, 36.55], [1.79, 3.32, 36.55], [1.79, 6.27, 36.55], [0.31, 4.79, 34.5], [3.27, 4.79, 34.5], [3.28, 4.81, 32.45], [1.81, 3.33, 32.36], [1.78, 6.26, 32.44], [0.31, 4.76, 30.43], [3.38, 5.01, 30.32], [3.21, 4.58, 28.32], [1.76, 3.29, 28.62], [1.8, 6.3, 28.14]], "relaxed_positions_A": [[1.78, 4.88, 7.08], [0.29, 3.35, 7.49], [4.67, 0.84, 6.99], [0.14, 0.54, 8.51], [2.88, 5.38, 8.87], [1.63, 3.46, 9.37], [4.57, 3.62, 9.11], [3.19, 1.59, 9.54], [0.79, 7.49, 9.75], [-0.76, 6.52, 10.82], [0.09, 3.4, 11.15], [1.58, 1.47, 11.38], [4.52, 1.61, 11.47], [2.97, 8.54, 11.74], [2.23, 5.52, 11.95], [3.7, 4.49, 13.06], [2.96, 1.43, 13.3], [-1.51, 8.43, 13.61], [1.45, 8.43, 13.61], [0.0, 6.57, 13.93], [0.74, 3.5, 14.16], [-0.74, 2.51, 15.26], [2.96, 8.31, 15.5], [-1.45, 6.45, 15.82], [1.51, 6.45, 15.82], [2.96, 4.59, 16.13], [2.22, 1.52, 16.37], [3.7, 0.53, 17.47], [0.0, 6.34, 17.7], [4.41, 4.47, 18.02], [1.45, 4.47, 18.02], [0.0, 2.61, 18.33], [-2.22, 8.41, 18.57], [2.22, 7.42, 19.67], [2.96, 4.36, 19.91], [4.48, 2.49, 20.22], [1.51, 2.49, 20.22], [2.96, 0.63, 20.54], [-0.74, 6.43, 20.77], [0.71, 5.46, 21.93], [0.01, 2.41, 22.13], [4.43, 0.52, 22.44], [1.48, 0.57, 22.44], [2.98, 7.49, 22.67], [3.68, 4.5, 22.95], [2.22, 3.6, 24.15], [3.02, 0.4, 24.3], [1.68, 7.35, 24.63], [-1.41, 7.32, 24.39], [-0.01, 5.7, 25.11], [4.99, 2.61, 25.16], [0.72, 1.68, 25.99], [3.19, 7.64, 26.47], [-0.15, 7.83, 26.48], [3.26, 1.8, 46.62], [0.3, 1.8, 46.77], [0.3, 1.8, 44.74], [4.74, 0.32, 44.72], [4.74, 3.28, 44.72], [3.26, 1.8, 42.66], [0.29, 1.8, 42.69], [0.29, 1.8, 40.64], [4.74, 0.32, 40.64], [4.74, 3.28, 40.64], [3.26, 1.8, 38.59], [0.29, 1.8, 38.59], [0.29, 1.8, 36.55], [4.74, 0.32, 36.55], [4.74, 3.28, 36.55], [3.26, 1.8, 34.5], [0.29, 1.8, 34.5], [0.29, 1.81, 32.46], [4.73, 0.3, 32.44], [4.74, 3.29, 32.44], [3.26, 1.78, 30.44], [0.25, 1.75, 30.46], [0.29, 1.83, 28.43], [4.88, 0.25, 28.37], [4.72, 3.21, 28.63], [3.26, 7.71, 46.62], [0.3, 7.71, 46.77], [0.3, 7.71, 44.74], [-1.19, 6.23, 44.72], [1.78, 0.32, 44.72], [3.26, 7.71, 42.66], [0.29, 7.71, 42.69], [0.29, 7.71, 40.64], [-1.19, 6.23, 40.64], [1.78, 0.32, 40.64], [3.26, 7.71, 38.59], [0.29, 7.71, 38.59], [0.29, 7.71, 36.55], [-1.19, 6.23, 36.55], [1.78, 0.32, 36.55], [3.26, 7.71, 34.5], [0.29, 7.71, 34.5], [0.29, 7.69, 32.46], [-1.19, 6.24, 32.5], [1.78, 0.31, 32.45], [3.23, 7.74, 30.5], [0.27, 7.53, 30.36], [0.36, 7.87, 28.35], [-1.63, 5.65, 27.12], [1.66, 0.19, 28.62], [0.3, 4.76, 46.62], [3.26, 4.75, 46.77], [3.26, 4.75, 44.74], [1.78, 3.28, 44.72], [1.78, 6.23, 44.72], [0.29, 4.75, 42.66], [3.26, 4.76, 42.69], [3.26, 4.76, 40.64], [1.78, 3.28, 40.64], [1.78, 6.23, 40.64], [0.29, 4.76, 38.59], [3.26, 4.76, 38.59], [3.26, 4.76, 36.55], [1.78, 3.28, 36.55], [1.78, 6.23, 36.55], [0.29, 4.76, 34.5], [3.26, 4.76, 34.5], [3.27, 4.77, 32.44], [1.79, 3.29, 32.39], [1.77, 6.22, 32.47], [0.3, 4.73, 30.41], [3.35, 4.98, 30.34], [3.2, 4.56, 28.33], [1.76, 3.26, 28.65], [1.76, 6.25, 28.11]], "largest_force_eV_per_A": 0.051}, "notes_on_the_results": {"warnings": ["LaOS's bare levels, and so the dipole, are those of its partly filled plane, and may be far from a real surface's. So may the line-up, where the crystals hardly bond.", "The slab of BaSnO₃ carries a field, by which its levels are put 0.22 eV lower at the interface than in its middle. The values are less sure for that.", "Alone, the slab of BaSnO₃ has states deep in its gap, as a face that isn't fully reconstructed does. Its bare levels, the dipole and the work may therefore be far from a real surface's, and so may the line-up where the crystals hardly bond.", "In r²SCAN's narrower gaps the two crystals' bands overlap, so charge that passes between them may make the offsets too small.", "The joined cell has rearranged, moving an atom of O in LaOS by 2.8 Å and an atom of O in BaSnO₃ by 1.4 Å, and another search could end elsewhere.", "The crystals have begun to react or mix, and the values include that. These atoms have lost at least half of their shortest bonds to their own crystal, and are bonded to the other: 1 O of BaSnO₃ (from Sn to La).", "Alone, the slab of LaOS has rearranged, moving an atom of S by 1.2 Å. Its bare levels are that slab's, and the work is measured against it."]}, "run_times": ["structure search with the learned potential PET-MAD and D3 (129 atoms): 410 s on 16 vCPUs (AMD EPYC).", "r²SCAN+rVV10 potentials and edges of a bulk crystal in our DFT code, 2 runs (5 to 12 atoms): 8 s each on 16 vCPUs (AMD EPYC).", "HSE06 band edges of a bulk crystal in our DFT code, 2 runs (5 to 12 atoms): 6 to 12 s each on 16 vCPUs (AMD EPYC).", "r²SCAN+rVV10 relaxation of a slab in our DFT code, 5 runs (54 to 129 atoms): 60 to 419 s each on 16 vCPUs (Intel Xeon).", "r²SCAN+rVV10 single point of a slab in our DFT code, 5 runs (54 to 129 atoms): 28 to 256 s each on 16 vCPUs (AMD EPYC, Intel Xeon)."]}